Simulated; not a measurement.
{"formula": "RaCmF5", "space_group": "C2/c", "property": "magnetic ground state among collinear orders", "method": {"name": "r²SCAN", "program": "dft", "known_error": "On compounds of Ce, Yb and the actinides in our tests, it told rightly whether a magnet has a net moment or is an antiferromagnet in 29 of 41, and gave moments to 30 of 43 that have no magnetic order."}, "notes": ["The moments are spins alone, and a site's is that within a sphere whose radius is about 0.4 of its atom's shortest bond.", "The values with spin–orbit coupling rest on a further run, with no atom moved and the spins started along c. All the others leave it out.", "Nearly all the compounds of Cm and Ra from which the hull is built are copies of like elements' compounds, so a missing competing phase is likelier than usual.", "The gap of a halide in r²SCAN is typically 25 to 35% too narrow, by our tests.", "With spin–orbit coupling a gap in r²SCAN is usually too narrow, so it needn't be nearer the real one than the gap without."], "caution": "Some of these results are doubtful; see the notes after them.", "structure": {"cell": {"a": 4.557, "b": 16.77, "c": 6.111, "beta": 92.47}, "sites": [["Ra", "4e", 0, 0.1734, 0.25], ["Cm", "4e", 0, 0.4257, 0.25], ["F", "4e", 0, 0.8802, 0.25], ["F", "8f", 0.0108, 0.315, 0.0098], ["F", "8f", 0.2276, 0.4644, 0.5932]], "relaxed_in": "r²SCAN", "starting_structure": "a guess, made by putting other elements into another crystal's structure, with its cell estimated from like compounds, by learned potentials and a fit to DFT's volumes"}, "values": {"magnetic_order": "antiferromagnetic", "kind_of_order_is_decided_in_this_method": true, "net_moment_μB_per_formula_unit": 0.0, "site_moments_μB": {"Cm": [6.45, -6.45]}, "with_spin_orbit": {"sizes_of_spin_moments_μB": {"Cm": 6.27}}, "without_it_on_the_same_k_points": {"sizes_of_spin_moments_μB": {"Cm": 6.45}}, "list_of_orders": [{"order": "the ground state's order (spins opposed in all of the Cm–Cm pairs at 3.94 Å, all at 4.56 Å and half at 6.98 Å)", "energy_meV_per_magnetic_atom": -0.9}, {"order": "spins opposed in all of the Cm–Cm pairs at 3.94 Å, none at 4.56 Å and none at 6.98 Å", "energy_meV_per_magnetic_atom": -0.7}, {"order": "spins opposed in all of the Cm–Cm pairs at 3.94 Å, none at 4.56 Å and all at 6.98 Å", "energy_meV_per_magnetic_atom": -0.7}, {"order": "spins opposed in half of the Cm–Cm pairs at 3.94 Å, all at 4.56 Å and all at 6.98 Å", "energy_meV_per_magnetic_atom": -0.6}, {"order": "parallel spins", "energy_meV_per_magnetic_atom": 0}]}, "ground_state": {"method": "r²SCAN", "program": "dft", "energy_above_hull_meV_per_atom": 16}, "notes_on_the_results": {"notes": ["By their coarse meshes of k-points, the list's energies can be several meV off.", "The lowest orders that were compared lie within 1 meV per magnetic atom of each other, so in this method the crystal would order only below about 10 K, if at all, unless other pairs of spins couple more strongly.", "Spins are opposed in all of the Cm–Cm pairs at 3.94 Å and in all at 4.56 Å. The spins form alternating (1 1 −2) layers, 2.6 Å apart. The pairs that F bridges at over 140° are Cm–F–Cm at 4.56 Å (143°), all opposed.", "This is the lowest state found from nine collinear starts. The list's distances and energies, per Cm, are from rougher runs with fewer k-points, on the structure relaxed from parallel spins. With the full k-points, and relaxed only where that promised a gain, this state lies 0.9 meV per Cm below parallel spins. Relaxing this order promised next to no gain, so its structure is the one to which the parallel start relaxed. The list leaves out further states, from −0.6 up.", "The ground state's band edges weren't searched for again with spin–orbit coupling, so its gap with that may be too wide."]}}